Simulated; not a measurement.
{"series": "Local modes of N_O–Zn_Sn in rutile SnO₂, by charge", "what_changes": "the charge", "about": "These values are gathered from the members' own records, and the series may have further members that aren't given here. A pair of members is compared in the methods that have both. The methods disagree on it if two put it in opposite orders, each by more than any stated margin, and it's otherwise too close to tell if one is within that margin. Signs are counted likewise. A percentage is null where the mean size is within the margin. Agreement between methods doesn't show that they're right.", "quantities": [{"quantity": "the harmonic wavenumber of the highest local vibrational mode of the defect's light atoms and their neighbours, in cm⁻¹", "methods_and_checks": ["Plane-wave PAW DFT in VASP, by finite displacements, in cells of 64 to 224 sites. Each method relaxes the defect itself, on one fixed lattice. A mode counts as local only outside the host's phonon bands, so a defect with none may still vibrate faster than one whose mode lies in a gap between them. Another method's value is for the mode that is highest in r²SCAN, though it may not be that method's own highest. It's r²SCAN's value times their ratio, which may be from a smaller cell or fewer k-points. A small v is a vacancy. For modes of heavier atoms, r²SCAN passed a check against 45 measured lines in semiconductors, with none in an oxide. It found no mode for one. Its harmonic values of the rest were 2.0% off on average and 9% at worst, and its changes between defects in one host were 8% off, with the right sign in 269 of the 270 that were over 3%. HSE06 was about 2% off, and PBEsol and RPBE 3 to 4% too low."], "members": [{"member": "+2", "note": "In r²SCAN it lies 34% above the host's phonon bands. The light atom with the largest share is N (55%), which is nearest to O at 1.36 Å and O at 1.38 Å.", "r²SCAN": 1037.0, "HSE06": 1119.0, "PBEsol": 1010.0, "RPBE": 993.0}, {"member": "+3", "note": "In r²SCAN it lies 64% above the host's phonon bands. The light atom with the largest share is N (52%), which is nearest to O at 1.26 Å and O at 1.27 Å.", "r²SCAN": 1268.0, "HSE06": 1371.0, "PBEsol": 1235.0, "RPBE": 1223.0}], "agreement": {"margin": 10.0, "all methods": {"on_each_member's_sign": {"agree": 2, "disagree": 0}, "on_each_pair's_order": {"agree": 1, "disagree": 0}}, "HSE06 against r²SCAN": {"on_each_member's_sign": {"agree": 2, "disagree": 0}, "on_each_pair's_order": {"agree": 1, "disagree": 0}, "mean_difference": 92.5, "mean_absolute_difference_as_percent_of_the_mean_size": 8.0, "mean_absolute_difference_in_changes_between_members_as_percent_of_their_mean_size": 9.1}, "PBEsol against r²SCAN": {"on_each_member's_sign": {"agree": 2, "disagree": 0}, "on_each_pair's_order": {"agree": 1, "disagree": 0}, "mean_difference": -30.0, "mean_absolute_difference_as_percent_of_the_mean_size": 2.6, "mean_absolute_difference_in_changes_between_members_as_percent_of_their_mean_size": 2.6}, "RPBE against r²SCAN": {"on_each_member's_sign": {"agree": 2, "disagree": 0}, "on_each_pair's_order": {"agree": 1, "disagree": 0}, "mean_difference": -44.5, "mean_absolute_difference_as_percent_of_the_mean_size": 3.9, "mean_absolute_difference_in_changes_between_members_as_percent_of_their_mean_size": 0.4}}}]}